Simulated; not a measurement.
{"formula": "AuMo6Te6", "space_group": "C2", "property": "Bader charges", "method": {"name": "r²SCAN+rVV10, with Bader's analysis of the density", "program": "our DFT code", "known_error": "In our tests on over 100 crystals, our DFT code's and VASP's mean charges of an element differed by 0.01 e in the median, and by about 0.3 e at most, in perchlorates, where our DFT code's match a calculation with all the electrons."}, "notes": ["Sites are numbered by element in the order of the structure's list, and are given only where an element's atoms differ by 0.05 e or more.", "A Bader charge is not an oxidation state: in a salt it's usually smaller, and in an alloy it also counts how the atoms share the space.", "Our own script averages the atoms' charges, and gives any maximum of the density on a bond between two like atoms of a non-metal or metalloid to those atoms.", "Electrons between the atoms, as in an electride, count as an atom's unless the density has a maximum there.", "The values leave out spin–orbit coupling."], "structure": {"cell": {"a": 17.66, "b": 4.596, "c": 9.536, "beta": 122.38}, "sites": [["Au", "2a", 0, 0, 0], ["Mo", "4c", 0.1474, 0.2251, 0.9108], ["Mo", "4c", 0.194, 0.7261, 0.812], ["Mo", "4c", 0.2033, 0.7273, 0.0966], ["Te", "4c", 0.0302, 0.7018, 0.786], ["Te", "4c", 0.1308, 0.2253, 0.6019], ["Te", "4c", 0.1612, 0.2499, 0.2283]], "relaxed_in": "r²SCAN+rVV10", "starting_structure": "a guess, made by putting other elements into another crystal's structure, and relaxing or resizing it with learned potentials"}, "values": {"mean_charges_e": {"Au": -0.28, "Mo": 0.47, "Te": -0.43}, "charges_of_unlike_sites_e": {"Te1": -0.38, "Te2": -0.51, "Te3": -0.39}, "mean_basin_volumes_Å3": {"Au": 23.9, "Mo": 15.2, "Te": 35.3}}, "ground_state": {"method": "r²SCAN+rVV10", "program": "our DFT code", "energy_above_hull_meV_per_atom": 20, "magnetic_order": "none"}, "run_times": {"this_property": ["Our DFT code, r²SCAN+rVV10 single point with Bader charges (13 atoms, 288 k-points): 39 s on 16 vCPUs (AMD EPYC)."]}}